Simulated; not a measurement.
{"material": "Pnma PtSi(101) on P-4m2 InGaSb₂(100) [zincblende (110)]", "family": "metals on semiconductors and insulators", "design": {"substrate": "InGaSb2", "film": "PtSi", "fit": 1}, "method": "One abrupt interface between two stoichiometric slabs in vacuum, at 0 K, with the film strained to the substrate. Indices are on the axes of each space group's standard setting. Each crystal was relaxed beforehand in r²SCAN+rVV10 in VASP. The learned potential PET-MAD ranked its faces and endings, and with D3 chose the arrangement, and but for magnetic metals and some other magnets set the film's thinning and inner displacements and each slab's far face, which DFT holds as they are. r²SCAN+rVV10 in our DFT code (PAW, 480 eV, dipole correction) relaxed up to 6 Å on each side of the interface, and the same atoms of each slab alone, for up to three pairs of endings. The values are those of the pair with the highest work of separation less the cost of its two cuts, which is the potential's less what the bare slabs gain in DFT. Band edges are those of the unstrained bulk crystals in HSE06, plus any spin–orbit shift from r²SCAN in VASP, lined up by the atoms' potentials in each slab's middle, and followed to the interface along any field there.", "check_against_measurements": {"summary": "The barriers were compared with published measurements on 249 pairs, whatever face was measured and with a pair's two barriers related by its measured gap, and were 0.45 eV off for electrons and 0.53 for holes (root mean square), with the largest misses on wide gaps. Their differences between two substrates under one metal beat predicting none, though for electrons only narrowly without the gaps of over 5 eV, but those between two metals on one substrate didn't: they were 0.44 eV off against 0.38, though 70% of those measured at 0.2 eV or more had the right sign. The works were compared with those of 62 pairs, mostly from liquid drops on ceramics or glass and then raised by 28% (the median by which the solid metals' calculated surface energies exceed their liquids' measured surface tensions), and were 0.76 J/m² too high on average, most of all on nitrides, SiC and diamond, and their differences were worse than predicting none (1.04 against 0.54 J/m²). The dipole is unchecked. Where two metals' barriers were calculated to differ by 0.65 eV or more, the measured difference was typically a third of that, so a ranking of metals is the calculation's, and may not hold in real contacts. The 25 electron barriers that were calculated at 0.6 eV or less, with 1.5 eV or more for holes, were 0.5 eV too low on average. About a fifth of the library was added after this comparison: most of its magnets, ordered alloys and semimetals, every crystal of over 24 atoms, and those with Pr, Nd or a noble gas. Eleven electron barriers with those metals, seven of them Cr's, were then 0.77 eV off, or 0.43 without Cr on BN, which was 2.2 eV too low. Three more were stopped unfinished.", "properties": {"electron barrier": {"bar": "missed, with an error in a change of substrate of 0.63 eV, against a bar of 0.40 and 1.31 for predicting no change", "least_change_taken_as_resolved": "0.65 eV"}, "hole barrier": {"bar": "missed, with an error in a change of substrate of 0.80 eV, against a bar of 0.40 and 1.71 for predicting no change", "least_change_taken_as_resolved": "0.8 eV"}}, "failed": {"a barrier's change between two metals on one substrate": "an error of 0.44 eV, against a bar of 0.40 and 0.38 for predicting no change", "work of separation": "an error in a change of 1.04 J/m², against a bar of 0.45 and 0.54 for predicting no change"}}, "known_limit": "Against measurements of liquid metals on crystals with a gap, this method's works of separation did worse than predicting no change. They are those of ideal, clean faces, and can be many times the measured ones, above all on diamond, SiC and nitrides.", "warnings": ["Under this face, InGaSb₂'s ordered cell has planes with unlike shares of In and Ga, where a random alloy's are alike. So its bare levels and the values belong to this ordering and ending, and needn't be the alloy's.", "InGaSb₂ is a small ordered cell, which stands for a crystal whose mixed atoms are usually disordered. Its gap and band edges may differ from a random one's by a few tenths of an eV.", "Nothing tests how far the two crystals would react in time, or whether this interface could be grown. Other faces, endings or oxygen contents can give very different values."], "caution": "Some of these results are doubtful; see the notes after them.", "substrate": {"formula": "InGaSb2", "space_group": "P-4m2", "lattice_lengths_A": [4.445, 4.445, 6.388], "face": "(100)", "cells_in_the_ending": 1, "outer_planes_before_relaxing": "GaSb, InSb at 2.2 Å", "on_the_relaxed_bare_face": "each element's outermost atom lies at a depth of 0.0 Å for Sb, 0.9 Å for Ga and 2.4 Å for In", "hse06_gap_eV": 0.11, "r2scan_rvv10_gap_without_spin_orbit_coupling_eV": 0.06, "spin_orbit_coupling_included": true, "bare_ionisation_energy_eV": 4.59, "bare_electron_affinity_eV": 4.47}, "film": {"formula": "PtSi", "space_group": "Pnma", "lattice_lengths_A": [5.611, 3.606, 5.932], "face": "(101)", "cells_in_the_ending": 1, "outer_planes_before_relaxing": "Pt₂Si, Si at 0.9 Å, Si at 1.7 Å, Pt₂Si at 2.5 Å", "on_the_relaxed_bare_face": "each element's outermost atom lies at a depth of 0.0 Å for Si and 0.6 Å for Pt", "note": "The lattice lengths are the unstrained crystal's, and the bare levels the strained film's.", "bare_work_function_eV": 5.03}, "fit": "3 cells of PtSi(101) on 3 of InGaSb₂(100), with [10-1] along [011], in 85.2 Å² and 132 atoms; the film is strained by +1.3% and −4.8% in the plane and +1.2% along its normal", "values": {"electron_barrier_eV": -0.24, "hole_barrier_eV": 0.35, "work_of_separation_J_per_m2": 1.66, "shortest_distance_across_A": 2.42, "interface_dipole_eV": 0.8}, "standard_errors": {"work_of_separation_J_per_m2": 0.03, "electron_barrier_eV": 0.25, "hole_barrier_eV": 0.25, "interface_dipole_eV": 0.24, "shortest_distance_across_A": 0.1}, "definitions": {"electron_barrier_eV": "The substrate's conduction edge less the Fermi level.", "hole_barrier_eV": "The Fermi level less the substrate's valence edge.", "work_of_separation_J_per_m2": "The energy to part the interface into two relaxed slabs, with the film still strained.", "shortest_distance_across_A": "The shortest distance between an atom of the substrate and one of the film.", "interface_dipole_eV": "How far joining raises the film's levels against the substrate's, from where a common vacuum level puts them.", "standard_errors": "Rough allowances for tied endings, a field in a slab, charge in r²SCAN's bands or a semimetal's gap on the k-mesh. They aren't statistical, and leave out the method's own error."}, "search": ["the learned potential PET-MAD, with D3's dispersion, relaxed 32 placings of 2 pairs of endings, and has a work of separation of 1.58 J/m² for this one", "InGaSb₂ ends, before relaxing and in one cell of its face, in GaSb, InSb at 2.2 Å", "PtSi ends, before relaxing and in one cell of its face, in Pt₂Si, Si at 0.9 Å, Si at 1.7 Å, Pt₂Si at 2.5 Å", "InGaSb₂'s indices are on its ordered cell's axes, and its (100) is the (110) face of its parent zincblende"], "other_endings": ["in the same DFT with InGaSb₂ ending in InSb, GaSb at 2.2 Å, which ranks 0.05 J/m² behind: electron barrier −0.11 eV, hole barrier 0.22 eV, dipole +0.82 eV and work of separation 1.61 J/m², with a bare ionisation energy of 4.44 eV for InGaSb₂ and Pt–In nearest across (its joined cell's furthest atom, of In, moved 0.87 Å; less sure, for charge in r²SCAN's own bands and a negative barrier)", "another pair of endings ties with the first, in this ranking or in the potential's alone, so its values could have come first"], "bonding": "shortest distance across 2.42 Å (Pt–Ga, the film's atom first); contacts within 1.17 times their covalent radii and 0.7 Å of both atoms' shortest: Pt–Ga 4.7 per nm² at 2.42–2.56 Å, Pt–Sb 7.0 per nm² at 2.62–2.87 Å", "structure": {"cell_A": [[4.445, 6.388, 0.0], [-8.889, 6.388, 0.0], [0.0, 0.0, 46.08]], "symbols": "In Sb Ga Sb In Sb Ga Sb In Sb Ga Sb In Sb Ga Sb In Sb Ga Sb In Sb Ga Sb In Sb Ga Sb In Sb Ga Sb In Sb Ga Sb In Sb Ga Sb In Sb Ga Sb In Sb Ga Sb In Sb Ga Sb In Sb Ga Sb In Sb Ga Sb Pt Pt Si Si Si Si Pt Pt Pt Pt Si Si Si Si Pt Pt Pt Pt Si Si Si Si Pt Pt Pt Pt Si Si Si Si Pt Pt Pt Pt Si Si Si Si Pt Pt Pt Pt Si Si Si Si Pt Pt Pt Pt Si Si Si Si Pt Pt Pt Pt Si Si Si Si Pt Pt Pt Pt Si Si Si Si Pt Pt", "substrate_atoms": 60, "positions_from_the_learned_potential_A": [[-4.45, 5.94, 7.26], [-2.23, 10.85, 6.51], [-2.22, 9.63, 8.89], [-4.44, 8.14, 8.95], [-4.44, 6.39, 11.17], [-2.22, 11.07, 11.17], [-2.22, 9.58, 13.39], [-4.44, 8.1, 13.39], [-4.44, 6.39, 15.61], [-2.22, 11.07, 15.61], [-2.22, 9.58, 17.83], [-4.44, 8.1, 17.83], [-4.44, 6.39, 20.06], [-2.22, 11.07, 20.06], [-2.27, 9.6, 22.27], [-4.45, 8.06, 22.34], [-4.42, 6.3, 24.54], [-2.34, 11.13, 24.48], [-2.17, 9.52, 26.55], [-4.59, 7.18, 27.3], [-4.45, 12.33, 7.26], [2.22, 4.46, 6.51], [2.23, 3.25, 8.89], [0.0, 1.75, 8.95], [0.0, 0.0, 11.17], [2.22, 4.68, 11.17], [2.22, 3.19, 13.39], [0.0, 1.71, 13.39], [0.0, 0.0, 15.61], [2.22, 4.68, 15.61], [2.22, 3.19, 17.83], [0.0, 1.71, 17.83], [0.0, 0.0, 20.06], [2.22, 4.68, 20.06], [-6.64, 9.54, 22.21], [0.0, 1.74, 22.28], [-0.02, 0.21, 24.62], [2.32, 4.8, 24.29], [2.04, 3.91, 26.72], [0.49, 1.8, 26.91], [-0.01, 5.94, 7.26], [-2.23, 4.46, 6.51], [-2.22, 3.25, 8.89], [0.0, 8.14, 8.95], [-0.0, 6.39, 11.17], [-2.22, 4.68, 11.17], [-2.22, 3.19, 13.39], [-0.0, 8.1, 13.39], [-0.0, 6.39, 15.61], [-2.22, 4.68, 15.61], [-2.22, 3.19, 17.83], [-0.0, 8.1, 17.83], [-0.0, 6.39, 20.06], [-2.22, 4.68, 20.06], [-2.26, 3.17, 22.27], [-0.05, 8.12, 22.25], [-0.09, 6.18, 24.27], [-2.28, 4.52, 24.57], [-2.81, 3.51, 27.05], [-0.09, 7.89, 26.45], [-7.47, 6.26, 39.42], [2.16, 4.15, 39.36], [3.5, 6.1, 39.57], [0.87, 2.25, 38.72], [-5.37, 9.31, 37.9], [-3.53, 11.9, 37.27], [-6.64, 7.46, 36.92], [3.02, 5.37, 36.93], [-5.32, 9.38, 35.4], [-0.16, 0.87, 35.34], [1.19, 2.8, 35.21], [3.01, 5.37, 34.5], [-7.71, 6.0, 33.76], [-5.89, 8.58, 33.08], [-4.54, 10.5, 32.87], [0.62, 1.98, 32.87], [-7.71, 6.04, 31.3], [1.86, 3.9, 31.32], [3.25, 5.82, 31.03], [0.62, 2.01, 30.36], [-5.67, 9.02, 29.66], [-3.83, 11.61, 28.87], [-6.87, 7.1, 28.81], [2.72, 4.92, 28.82], [-4.51, 4.13, 39.42], [-3.77, 8.41, 39.36], [-2.43, 10.35, 39.57], [-5.06, 6.51, 38.72], [-2.41, 7.18, 37.9], [-0.57, 9.77, 37.27], [-3.68, 5.33, 36.92], [-2.91, 9.62, 36.93], [-2.36, 7.26, 35.4], [-6.09, 5.13, 35.34], [-4.74, 7.06, 35.21], [-2.92, 9.63, 34.5], [-4.75, 3.87, 33.76], [-2.92, 6.45, 33.07], [-1.56, 8.36, 32.88], [-5.31, 6.26, 32.88], [-4.76, 3.92, 31.3], [-3.96, 8.14, 31.29], [-2.7, 10.1, 30.98], [-5.28, 6.27, 30.44], [-2.64, 6.86, 29.58], [-0.9, 9.46, 29.0], [-3.97, 5.0, 28.79], [-3.32, 9.26, 28.72], [-1.54, 2.0, 39.42], [-0.81, 6.28, 39.36], [0.53, 8.23, 39.57], [-2.1, 4.38, 38.72], [0.56, 5.05, 37.9], [2.4, 7.64, 37.27], [-0.72, 3.2, 36.92], [0.06, 7.5, 36.93], [0.6, 5.13, 35.4], [-3.13, 3.0, 35.34], [-1.77, 4.93, 35.21], [0.04, 7.5, 34.5], [-1.78, 1.74, 33.76], [0.03, 4.31, 33.07], [1.39, 6.24, 32.89], [-2.36, 4.12, 32.86], [-1.77, 1.76, 31.32], [-1.01, 5.94, 31.32], [0.3, 7.95, 31.12], [-2.34, 4.13, 30.38], [0.27, 4.74, 29.42], [2.11, 7.21, 28.96], [-1.1, 2.82, 28.79], [-0.29, 7.13, 28.95]], "relaxed_positions_A": [[-4.45, 5.94, 7.26], [-2.23, 10.85, 6.51], [-2.22, 9.63, 8.89], [-4.44, 8.14, 8.95], [-4.44, 6.39, 11.17], [-2.22, 11.07, 11.17], [-2.22, 9.58, 13.39], [-4.44, 8.1, 13.39], [-4.44, 6.39, 15.61], [-2.22, 11.07, 15.61], [-2.22, 9.58, 17.83], [-4.44, 8.1, 17.83], [-4.44, 6.39, 20.06], [-2.22, 11.07, 20.06], [-2.27, 9.61, 22.29], [-4.44, 8.06, 22.34], [-4.4, 6.3, 24.55], [-2.33, 11.14, 24.49], [-2.19, 9.48, 26.54], [-4.57, 7.09, 27.33], [-4.45, 12.33, 7.26], [2.22, 4.46, 6.51], [2.23, 3.25, 8.89], [0.0, 1.75, 8.95], [0.0, 0.0, 11.17], [2.22, 4.68, 11.17], [2.22, 3.19, 13.39], [0.0, 1.71, 13.39], [0.0, 0.0, 15.61], [2.22, 4.68, 15.61], [2.22, 3.19, 17.83], [0.0, 1.71, 17.83], [0.0, 0.0, 20.06], [2.22, 4.68, 20.06], [-6.65, 9.54, 22.21], [-0.01, 1.72, 22.3], [-0.03, 0.21, 24.66], [2.32, 4.8, 24.27], [2.0, 3.98, 26.73], [0.49, 1.83, 26.94], [-0.01, 5.94, 7.26], [-2.23, 4.46, 6.51], [-2.22, 3.25, 8.89], [0.0, 8.14, 8.95], [0.0, 6.39, 11.17], [-2.22, 4.68, 11.17], [-2.22, 3.19, 13.39], [0.0, 8.1, 13.39], [0.0, 6.39, 15.61], [-2.22, 4.68, 15.61], [-2.22, 3.19, 17.83], [0.0, 8.1, 17.83], [0.0, 6.39, 20.06], [-2.22, 4.68, 20.06], [-2.27, 3.15, 22.25], [-0.07, 8.1, 22.25], [-0.1, 6.16, 24.25], [-2.27, 4.48, 24.55], [-2.83, 3.45, 27.02], [-0.12, 7.83, 26.45], [-7.43, 6.31, 39.42], [2.2, 4.2, 39.37], [3.54, 6.15, 39.58], [0.91, 2.31, 38.72], [-5.33, 9.36, 37.91], [-3.49, 11.95, 37.27], [-6.6, 7.51, 36.92], [3.06, 5.42, 36.93], [-5.28, 9.44, 35.4], [-0.12, 0.93, 35.35], [1.23, 2.85, 35.22], [3.05, 5.42, 34.51], [-7.67, 6.05, 33.76], [-5.84, 8.62, 33.05], [-4.51, 10.53, 32.87], [0.68, 2.02, 32.87], [-7.67, 6.05, 31.31], [1.89, 3.94, 31.29], [3.31, 5.82, 31.04], [0.64, 2.05, 30.35], [-5.67, 9.03, 29.65], [-3.78, 11.63, 28.76], [-6.86, 7.12, 28.84], [2.8, 4.91, 28.81], [-4.46, 4.18, 39.42], [-3.73, 8.46, 39.37], [-2.39, 10.41, 39.58], [-5.02, 6.57, 38.72], [-2.36, 7.23, 37.91], [-0.52, 9.82, 37.27], [-3.64, 5.38, 36.92], [-2.86, 9.68, 36.93], [-2.32, 7.31, 35.4], [-6.05, 5.18, 35.35], [-4.69, 7.11, 35.22], [-2.88, 9.68, 34.51], [-4.7, 3.92, 33.76], [-2.88, 6.49, 33.05], [-1.53, 8.4, 32.89], [-5.26, 6.3, 32.87], [-4.73, 3.93, 31.31], [-3.93, 8.16, 31.25], [-2.67, 10.12, 30.99], [-5.23, 6.25, 30.41], [-2.61, 6.88, 29.51], [-0.9, 9.44, 28.98], [-3.89, 4.94, 28.81], [-3.37, 9.3, 28.7], [-1.5, 2.06, 39.42], [-0.76, 6.33, 39.37], [0.58, 8.28, 39.58], [-2.05, 4.44, 38.72], [0.6, 5.11, 37.91], [2.44, 7.7, 37.27], [-0.67, 3.25, 36.92], [0.1, 7.55, 36.93], [0.65, 5.18, 35.4], [-3.08, 3.05, 35.35], [-1.73, 4.98, 35.22], [0.09, 7.55, 34.51], [-1.74, 1.79, 33.76], [0.08, 4.35, 33.05], [1.42, 6.29, 32.9], [-2.31, 4.13, 32.87], [-1.73, 1.75, 31.32], [-1.01, 6.0, 31.37], [0.33, 7.97, 31.11], [-2.27, 4.16, 30.42], [0.3, 4.77, 29.28], [2.12, 7.2, 28.94], [-1.11, 2.84, 28.81], [-0.27, 7.11, 28.97]], "largest_force_eV_per_A": 0.019}, "notes_on_the_results": {"warnings": ["r²SCAN inverts InGaSb₂'s bands, at least with spin–orbit coupling, so its shifts are those of its p and s levels at Γ, which were told apart once beforehand. Its edges are less sure for that.", "The Fermi level has reached r²SCAN's own conduction band, whose carriers hold it back, so the barriers are less sure. The edges are read just behind the relaxed atoms.", "A negative barrier's size isn't reliable, since the edges were corrected after the charge had settled, and the k-mesh misses the band's extremum. It means that there is little or no barrier, and that the other is about the gap."]}, "run_times": ["structure search with the learned potential PET-MAD and D3 (132 atoms): 228 s on 16 vCPUs (AMD EPYC).", "r²SCAN+rVV10 potentials and edges of a bulk crystal in our DFT code (4 atoms): 4 s on 16 vCPUs (AMD EPYC).", "HSE06 band edges of a bulk crystal in our DFT code (4 atoms): 6 s on 16 vCPUs (AMD EPYC).", "r²SCAN+rVV10 relaxation of a slab in our DFT code, 5 runs (60 to 132 atoms): 49 to 715 s each on 16 vCPUs (AMD EPYC, Intel Xeon).", "r²SCAN+rVV10 single point of a slab in our DFT code, 5 runs (60 to 132 atoms): 60 to 418 s each on 16 vCPUs (AMD EPYC, Intel Xeon)."]}